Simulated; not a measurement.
{"material": "Fm-3m CaO(100) on R3m GeTe(11-20)", "family": "junctions of semiconductors and insulators", "design": {"substrate": "GeTe", "film": "CaO", "fit": 1}, "method": "One abrupt interface between two stoichiometric slabs in vacuum, at 0 K, with the film strained to the substrate. Indices are on the axes of each space group's standard setting. Each crystal was relaxed beforehand in r²SCAN+rVV10 in VASP. The learned potential PET-MAD ranked its faces and endings, and with D3 chose the arrangement, and but for magnetic metals and some other magnets set the film's thinning and inner displacements and each slab's far face, which DFT holds as they are. r²SCAN+rVV10 in our DFT code (PAW, 480 eV, dipole correction) relaxed up to 6 Å on each side of the interface, and the same atoms of each slab alone, for up to three pairs of endings. The values are those of the pair with the highest work of separation less the cost of its two cuts, which is the potential's less what the bare slabs gain in DFT. Band edges are those of the unstrained bulk crystals in HSE06, plus any spin–orbit shift, lined up by the atoms' potentials in each slab's middle, and followed to the interface along any field there. The spin–orbit shifts of GeTe are HSE06's own, on that build. They're how far the whole zone's edges move, against the mean potential, when the coupling is turned on.", "check_against_measurements": {"summary": "The valence offsets were compared with published measurements on 103 pairs, whatever face was measured, and the conduction offsets on 40, many of them derived from measured gaps. They were 0.91 and 0.93 eV off (root mean square). Half of the valence offsets were within 0.38 eV, but 19 missed by over 1 eV, and the worst by 3.9 eV. Sorted afterwards, those with a face that is said to be made neutral by a partly filled plane, or with a warning of a field, did no better than predicting no change, and those with a gap of over 6 eV were about 1.2 eV off. The work and the dipole are unchecked. About a fifth of the library was added after this comparison: most of its magnets, ordered alloys and semimetals, every crystal of over 24 atoms, and those with Pr, Nd or a noble gas.", "properties": {"valence offset": {"bar": "missed, with a mean error in a change of 0.92 eV, against a bar of 0.35 and 1.76 for predicting no change", "least_change_taken_as_resolved": "0.95 eV"}, "conduction offset": {"bar": "missed, with a mean error in a change of 0.70 eV, against a bar of 0.35 and 1.42 for predicting no change", "least_change_taken_as_resolved": "0.95 eV"}}}, "known_limit": "Our DFT code often warns that a k-mesh, which is shifted off Γ, lacks the crystal's symmetry. For 107 bulk crystals with that warning, the HSE06 gaps were within 0.1 eV of VASP's. Its effect on the slabs is untested.", "warnings": ["Nothing tests how far the two crystals would react in time, or whether this interface could be grown. Other faces, endings or oxygen contents can give very different values."], "caution": "Some of these results are doubtful; see the notes after them.", "substrate": {"formula": "GeTe", "space_group": "R3m", "lattice_lengths_A": [4.177, 4.177, 10.751], "face": "(11-20)", "cells_in_the_ending": 1, "outer_planes_before_relaxing": "GeTe, GeTe at 2.1 Å", "on_the_relaxed_bare_face": "each element's outermost atom lies at a depth of 0.0 Å for Te and 0.2 Å for Ge", "hse06_gap_eV": 0.6, "r2scan_rvv10_gap_without_spin_orbit_coupling_eV": 0.55, "spin_orbit_coupling_included": true, "bare_ionisation_energy_eV": 4.66, "bare_electron_affinity_eV": 4.06}, "film": {"formula": "CaO", "space_group": "Fm-3m", "lattice_lengths_A": [4.793, 4.793, 4.793], "face": "(100)", "cells_in_the_ending": 1, "outer_planes_before_relaxing": "CaO, CaO at 2.4 Å", "on_the_relaxed_bare_face": "each element's outermost atom lies at a depth of 0.0 Å for Ca and 0.0 Å for O", "note": "The lattice lengths are the unstrained crystal's, and the bare levels the strained film's.", "hse06_gap_eV": 5.31, "r2scan_rvv10_gap_without_spin_orbit_coupling_eV": 4.16, "spin_orbit_coupling_included": false, "bare_ionisation_energy_eV": 5.21, "bare_electron_affinity_eV": -0.1}, "fit": "9 cells of CaO(100) on 4 of GeTe(11-20), with [013] along [1-102], in 103.7 Å² and 232 atoms; the film is strained by +0.6% and −0.3% in the plane and +0.2% along its normal", "values": {"valence_offset_eV": -2.19, "conduction_offset_eV": 2.52, "work_of_separation_J_per_m2": 0.49, "shortest_distance_across_A": 1.84, "interface_dipole_eV": -1.64, "alignment": "straddling (type I), with the lower conduction edge in GeTe and the higher valence edge in GeTe"}, "standard_errors": {}, "definitions": {"valence_offset_eV": "The film's valence edge less the substrate's.", "conduction_offset_eV": "The film's conduction edge less the substrate's.", "work_of_separation_J_per_m2": "The energy to part the interface into two relaxed slabs, with the film still strained.", "shortest_distance_across_A": "The shortest distance between an atom of the substrate and one of the film.", "interface_dipole_eV": "How far joining raises the film's levels against the substrate's, from where a common vacuum level puts them."}, "search": ["the learned potential PET-MAD, with D3's dispersion, relaxed 32 placings, and has a work of separation of 0.55 J/m² for this one", "GeTe ends, before relaxing and in one cell of its face, in GeTe, GeTe at 2.1 Å", "CaO ends, before relaxing and in one cell of its face, in CaO, CaO at 2.4 Å"], "other_endings": [], "bonding": "shortest distance across 1.84 Å (O–Ge, the film's atom first); contacts within 1.17 times their covalent radii and 0.7 Å of both atoms' shortest: O–Ge 1.0 per nm² at 1.84 Å, Ca–Te 2.9 per nm² at 3.22–3.36 Å, Ca–Ge 1.9 per nm² at 3.40–3.43 Å", "structure": {"cell_A": [[4.6, 6.002, 0.0], [-12.678, 6.002, 0.0], [0.0, 0.0, 53.76]], "symbols": "Ge Te Ge Te Ge Te Ge Te Ge Te Ge Te Ge Te Ge Te Ge Te Ge Te Ge Te Ge Te Ge Te Ge Te Ge Te Ge Te Ge Te Ge Te Ge Te Ge Te Ge Te Ge Te Ge Te Ge Te Ge Te Ge Te Ge Te Ge Te Ge Te Ge Te Ge Te Ge Te Ge Te Ge Te Ge Te Ge Te Ge Te Ge Te Ge Te Ge Te Ge Te Ge Te Ge Te Ge Te Ca O Ca O Ca O Ca O Ca O Ca O Ca O Ca O Ca O Ca O Ca O Ca O Ca O Ca O Ca O Ca O Ca O Ca O Ca O Ca O Ca O Ca O Ca O Ca O Ca O Ca O Ca O Ca O Ca O Ca O Ca O Ca O Ca O Ca O Ca O Ca O Ca O Ca O Ca O Ca O Ca O Ca O Ca O Ca O Ca O Ca O Ca O Ca O Ca O Ca O Ca O Ca O Ca O Ca O Ca O Ca O Ca O Ca O Ca O Ca O Ca O Ca O Ca O Ca O Ca O Ca O Ca O Ca O Ca O Ca O Ca O Ca O", "substrate_atoms": 88, "positions_from_the_learned_potential_A": [[-8.66, 6.07, 6.78], [-4.25, 8.76, 6.51], [-6.28, 8.94, 8.39], [-10.87, 5.78, 8.58], [-8.44, 6.08, 10.86], [-4.22, 8.8, 10.78], [-6.08, 8.99, 12.84], [-10.83, 5.79, 12.84], [-8.38, 5.99, 14.93], [-4.21, 8.8, 14.93], [-6.08, 8.99, 17.02], [-10.83, 5.79, 17.02], [-8.38, 5.99, 19.11], [-4.21, 8.8, 19.11], [-6.08, 8.99, 21.19], [-10.83, 5.79, 21.19], [-8.42, 6.02, 23.23], [-4.21, 8.77, 23.27], [-6.21, 8.82, 25.51], [-10.85, 5.74, 25.4], [-8.65, 6.06, 27.21], [-4.29, 8.78, 27.49], [-4.34, 6.07, 6.78], [-4.53, 2.76, 6.51], [-1.96, 8.94, 8.39], [-6.56, 5.78, 8.58], [-4.13, 6.08, 10.86], [-4.5, 2.79, 10.78], [-1.76, 8.99, 12.84], [-6.51, 5.79, 12.84], [-4.06, 5.99, 14.93], [-4.49, 2.79, 14.93], [-1.76, 8.99, 17.02], [-6.51, 5.79, 17.02], [-4.06, 5.99, 19.11], [-4.49, 2.79, 19.11], [-1.76, 8.99, 21.19], [-6.51, 5.79, 21.19], [-4.09, 6.05, 23.25], [-4.52, 2.79, 23.29], [-1.89, 8.92, 25.48], [-6.63, 5.77, 25.42], [-4.26, 6.1, 28.09], [-4.57, 2.75, 27.47], [4.3, 6.07, 6.78], [-8.57, 8.76, 6.51], [2.08, 2.94, 8.39], [2.08, 5.78, 8.58], [-0.09, 0.08, 10.86], [-8.54, 8.8, 10.78], [2.28, 2.99, 12.84], [2.13, 5.79, 12.84], [4.58, 5.99, 14.93], [-8.53, 8.8, 14.93], [2.28, 2.99, 17.02], [2.13, 5.79, 17.02], [4.58, 5.99, 19.11], [-8.53, 8.8, 19.11], [2.28, 2.99, 21.19], [2.13, 5.79, 21.19], [4.49, 6.04, 23.13], [-8.52, 8.78, 23.25], [2.1, 2.93, 25.45], [2.17, 5.77, 25.42], [4.37, 6.02, 27.17], [-8.55, 8.77, 27.31], [-0.02, 6.07, 6.78], [-0.21, 2.76, 6.51], [-2.24, 2.94, 8.39], [-2.24, 5.78, 8.58], [0.19, 6.08, 10.86], [-0.18, 2.79, 10.78], [-2.04, 2.99, 12.84], [-2.19, 5.79, 12.84], [0.26, 5.99, 14.93], [-0.17, 2.79, 14.93], [-2.04, 2.99, 17.02], [-2.19, 5.79, 17.02], [0.26, 5.99, 19.11], [-0.17, 2.79, 19.11], [-2.04, 2.99, 21.19], [-2.19, 5.79, 21.19], [0.14, 6.05, 23.19], [-0.21, 2.79, 23.28], [-2.19, 3.0, 25.52], [-2.17, 5.79, 25.64], [0.1, 6.02, 27.27], [-0.14, 2.73, 27.36], [-10.58, 7.42, 47.25], [-8.6, 8.76, 47.22], [-8.6, 8.76, 44.89], [-10.58, 7.43, 44.88], [-10.58, 7.43, 42.5], [-8.6, 8.76, 42.5], [-8.6, 8.76, 40.09], [-10.58, 7.43, 40.09], [-10.58, 7.43, 37.69], [-8.6, 8.76, 37.69], [-8.6, 8.76, 35.29], [-10.58, 7.43, 35.29], [-10.58, 7.42, 32.9], [-8.59, 8.76, 32.92], [-8.63, 8.77, 30.51], [-10.58, 7.42, 30.61], [-1.23, 2.09, 47.25], [0.75, 3.42, 47.22], [0.75, 3.42, 44.89], [-1.23, 2.09, 44.88], [-1.23, 2.09, 42.5], [0.75, 3.42, 42.5], [0.75, 3.42, 40.09], [-1.23, 2.09, 40.09], [-1.23, 2.09, 37.69], [0.75, 3.42, 37.69], [0.75, 3.42, 35.29], [-1.23, 2.09, 35.29], [-1.22, 2.08, 32.91], [0.74, 3.42, 32.92], [0.78, 3.41, 30.48], [-1.25, 2.06, 30.65], [-4.56, 2.76, 47.25], [-2.58, 4.09, 47.22], [-2.58, 4.09, 44.89], [-4.56, 2.76, 44.88], [-4.56, 2.76, 42.5], [-2.58, 4.09, 42.5], [-2.58, 4.09, 40.09], [-4.56, 2.76, 40.09], [-4.56, 2.76, 37.69], [-2.58, 4.09, 37.69], [-2.58, 4.09, 35.29], [-4.56, 2.76, 35.29], [-4.55, 2.76, 32.91], [-2.6, 4.14, 32.88], [-2.5, 3.97, 30.44], [-4.54, 2.79, 30.67], [-3.29, 9.43, 47.25], [-5.91, 4.76, 47.22], [-5.9, 4.76, 44.89], [-3.29, 9.43, 44.88], [-3.29, 9.43, 42.5], [-5.9, 4.76, 42.5], [-5.9, 4.76, 40.09], [-3.29, 9.43, 40.09], [-3.29, 9.43, 37.69], [-5.9, 4.76, 37.69], [-5.9, 4.76, 35.29], [-3.29, 9.43, 35.29], [-3.3, 9.43, 32.9], [-5.87, 4.79, 32.88], [-6.0, 4.7, 30.49], [-3.26, 9.41, 30.64], [-6.61, 10.09, 47.25], [-9.23, 5.42, 47.22], [-9.23, 5.43, 44.89], [-6.62, 10.09, 44.88], [-6.61, 10.09, 42.5], [-9.23, 5.43, 42.5], [-9.23, 5.43, 40.09], [-6.61, 10.09, 40.09], [-6.61, 10.09, 37.69], [-9.23, 5.43, 37.69], [-9.23, 5.43, 35.29], [-6.61, 10.09, 35.29], [-6.63, 10.12, 32.91], [-9.23, 5.42, 32.92], [-9.25, 5.45, 30.48], [-6.63, 10.11, 30.63], [2.73, 4.76, 47.25], [-12.56, 6.09, 47.22], [-12.56, 6.09, 44.89], [2.73, 4.76, 44.88], [2.73, 4.76, 42.5], [-12.56, 6.09, 42.5], [-12.56, 6.09, 40.09], [2.73, 4.76, 40.09], [2.73, 4.76, 37.69], [-12.56, 6.09, 37.69], [-12.56, 6.09, 35.29], [2.73, 4.76, 35.29], [2.73, 4.75, 32.91], [-12.57, 6.09, 32.93], [-12.57, 6.09, 30.5], [2.71, 4.76, 30.62], [-0.59, 5.42, 47.25], [1.39, 6.76, 47.22], [1.39, 6.76, 44.89], [-0.6, 5.43, 44.88], [-0.59, 5.43, 42.5], [1.39, 6.76, 42.5], [1.39, 6.76, 40.09], [-0.59, 5.43, 40.09], [-0.59, 5.43, 37.69], [1.39, 6.76, 37.69], [1.39, 6.76, 35.29], [-0.59, 5.43, 35.29], [-0.6, 5.42, 32.88], [1.38, 6.76, 32.92], [1.4, 6.73, 30.53], [-0.63, 5.44, 30.59], [-3.92, 6.09, 47.25], [-1.94, 7.42, 47.22], [-1.94, 7.43, 44.89], [-3.92, 6.09, 44.88], [-3.92, 6.09, 42.5], [-1.94, 7.43, 42.5], [-1.94, 7.43, 40.09], [-3.92, 6.09, 40.09], [-3.92, 6.09, 37.69], [-1.94, 7.43, 37.69], [-1.94, 7.43, 35.29], [-3.92, 6.09, 35.29], [-3.92, 6.09, 32.94], [-1.98, 7.4, 32.87], [-1.85, 7.48, 30.45], [-3.88, 6.12, 29.93], [-7.25, 6.76, 47.25], [-5.27, 8.09, 47.22], [-5.27, 8.09, 44.89], [-7.25, 6.76, 44.88], [-7.25, 6.76, 42.5], [-5.27, 8.09, 42.5], [-5.27, 8.09, 40.09], [-7.25, 6.76, 40.09], [-7.25, 6.76, 37.69], [-5.27, 8.09, 37.69], [-5.27, 8.09, 35.29], [-7.25, 6.76, 35.29], [-7.26, 6.76, 32.88], [-5.24, 8.06, 32.88], [-5.36, 8.22, 30.48], [-7.21, 6.74, 30.59]], "relaxed_positions_A": [[-8.66, 6.07, 6.78], [-4.25, 8.76, 6.51], [-6.28, 8.94, 8.39], [-10.87, 5.78, 8.58], [-8.44, 6.08, 10.86], [-4.22, 8.8, 10.78], [-6.08, 8.99, 12.84], [-10.83, 5.79, 12.84], [-8.38, 5.99, 14.93], [-4.21, 8.8, 14.93], [-6.08, 8.99, 17.02], [-10.83, 5.79, 17.02], [-8.38, 5.99, 19.11], [-4.21, 8.8, 19.11], [-6.08, 8.99, 21.19], [-10.83, 5.79, 21.19], [-8.43, 6.05, 23.21], [-4.2, 8.77, 23.27], [-6.21, 8.83, 25.5], [-10.88, 5.77, 25.36], [-8.66, 6.11, 27.18], [-4.3, 8.82, 27.46], [-4.34, 6.07, 6.78], [-4.53, 2.76, 6.51], [-1.96, 8.94, 8.39], [-6.56, 5.78, 8.58], [-4.13, 6.08, 10.86], [-4.5, 2.79, 10.78], [-1.76, 8.99, 12.84], [-6.51, 5.79, 12.84], [-4.06, 5.99, 14.93], [-4.49, 2.79, 14.93], [-1.76, 8.99, 17.02], [-6.51, 5.79, 17.02], [-4.06, 5.99, 19.11], [-4.49, 2.79, 19.11], [-1.76, 8.99, 21.19], [-6.51, 5.79, 21.19], [-4.07, 6.06, 23.25], [-4.52, 2.79, 23.28], [-1.93, 8.93, 25.47], [-6.65, 5.79, 25.38], [-4.29, 6.12, 28.07], [-4.58, 2.75, 27.4], [4.3, 6.07, 6.78], [-8.57, 8.76, 6.51], [2.08, 2.94, 8.39], [2.08, 5.78, 8.58], [-0.09, 0.08, 10.86], [-8.54, 8.8, 10.78], [2.28, 2.99, 12.84], [2.13, 5.79, 12.84], [4.58, 5.99, 14.93], [-8.53, 8.8, 14.93], [2.28, 2.99, 17.02], [2.13, 5.79, 17.02], [4.58, 5.99, 19.11], [-8.53, 8.8, 19.11], [2.28, 2.99, 21.19], [2.13, 5.79, 21.19], [4.5, 6.06, 23.14], [-8.53, 8.8, 23.23], [2.1, 2.94, 25.43], [2.15, 5.8, 25.37], [4.34, 6.07, 27.15], [-8.57, 8.79, 27.29], [-0.02, 6.07, 6.78], [-0.21, 2.76, 6.51], [-2.24, 2.94, 8.39], [-2.24, 5.78, 8.58], [0.19, 6.08, 10.86], [-0.18, 2.79, 10.78], [-2.04, 2.99, 12.84], [-2.19, 5.79, 12.84], [0.26, 5.99, 14.93], [-0.17, 2.79, 14.93], [-2.04, 2.99, 17.02], [-2.19, 5.79, 17.02], [0.26, 5.99, 19.11], [-0.17, 2.79, 19.11], [-2.04, 2.99, 21.19], [-2.19, 5.79, 21.19], [0.17, 6.06, 23.18], [-0.2, 2.8, 23.25], [-2.21, 3.0, 25.49], [-2.23, 5.81, 25.62], [0.05, 6.05, 27.21], [-0.18, 2.77, 27.33], [-10.59, 7.43, 47.24], [-8.61, 8.76, 47.21], [-8.61, 8.76, 44.88], [-10.59, 7.43, 44.87], [-10.59, 7.43, 42.49], [-8.61, 8.76, 42.49], [-8.61, 8.76, 40.09], [-10.59, 7.43, 40.09], [-10.59, 7.43, 37.69], [-8.61, 8.76, 37.69], [-8.61, 8.76, 35.29], [-10.59, 7.43, 35.29], [-10.59, 7.43, 32.9], [-8.6, 8.76, 32.9], [-8.64, 8.78, 30.51], [-10.59, 7.42, 30.6], [-1.24, 2.09, 47.24], [0.74, 3.42, 47.21], [0.74, 3.43, 44.88], [-1.24, 2.09, 44.87], [-1.24, 2.09, 42.49], [0.74, 3.43, 42.49], [0.74, 3.43, 40.09], [-1.24, 2.09, 40.09], [-1.24, 2.09, 37.69], [0.74, 3.43, 37.69], [0.74, 3.43, 35.29], [-1.24, 2.09, 35.29], [-1.23, 2.08, 32.91], [0.73, 3.43, 32.89], [0.77, 3.4, 30.49], [-1.26, 2.07, 30.63], [-4.57, 2.76, 47.24], [-2.59, 4.09, 47.21], [-2.59, 4.09, 44.88], [-4.57, 2.76, 44.87], [-4.57, 2.76, 42.49], [-2.59, 4.09, 42.49], [-2.59, 4.09, 40.09], [-4.57, 2.76, 40.09], [-4.57, 2.76, 37.69], [-2.59, 4.09, 37.69], [-2.59, 4.09, 35.29], [-4.57, 2.76, 35.29], [-4.55, 2.76, 32.9], [-2.61, 4.14, 32.85], [-2.51, 3.97, 30.45], [-4.55, 2.79, 30.65], [-3.3, 9.43, 47.24], [-5.91, 4.76, 47.21], [-5.91, 4.76, 44.88], [-3.3, 9.43, 44.87], [-3.3, 9.43, 42.49], [-5.91, 4.76, 42.49], [-5.91, 4.76, 40.09], [-3.3, 9.43, 40.09], [-3.3, 9.43, 37.69], [-5.91, 4.76, 37.69], [-5.91, 4.76, 35.29], [-3.3, 9.43, 35.29], [-3.3, 9.43, 32.9], [-5.88, 4.79, 32.86], [-6.01, 4.7, 30.5], [-3.27, 9.41, 30.62], [-6.62, 10.09, 47.24], [-9.24, 5.42, 47.21], [-9.24, 5.43, 44.88], [-6.63, 10.09, 44.87], [-6.62, 10.09, 42.49], [-9.24, 5.43, 42.49], [-9.24, 5.43, 40.09], [-6.62, 10.09, 40.09], [-6.62, 10.09, 37.69], [-9.24, 5.43, 37.69], [-9.24, 5.43, 35.29], [-6.62, 10.09, 35.29], [-6.64, 10.11, 32.91], [-9.23, 5.42, 32.89], [-9.26, 5.46, 30.49], [-6.63, 10.12, 30.61], [2.72, 4.76, 47.24], [-12.57, 6.09, 47.21], [-12.57, 6.09, 44.88], [2.72, 4.76, 44.87], [2.73, 4.76, 42.49], [-12.57, 6.09, 42.49], [-12.57, 6.09, 40.09], [2.73, 4.76, 40.09], [2.73, 4.76, 37.69], [-12.57, 6.09, 37.69], [-12.57, 6.09, 35.29], [2.73, 4.76, 35.29], [2.72, 4.75, 32.91], [-12.57, 6.09, 32.91], [-12.58, 6.09, 30.52], [2.7, 4.76, 30.6], [-0.6, 5.42, 47.24], [1.38, 6.76, 47.21], [1.38, 6.76, 44.88], [-0.6, 5.43, 44.87], [-0.6, 5.43, 42.49], [1.38, 6.76, 42.49], [1.38, 6.76, 40.09], [-0.6, 5.43, 40.09], [-0.6, 5.43, 37.69], [1.38, 6.76, 37.69], [1.38, 6.76, 35.29], [-0.6, 5.43, 35.29], [-0.6, 5.42, 32.88], [1.37, 6.76, 32.9], [1.4, 6.73, 30.53], [-0.63, 5.44, 30.56], [-3.93, 6.09, 47.24], [-1.95, 7.42, 47.21], [-1.95, 7.43, 44.88], [-3.93, 6.09, 44.87], [-3.93, 6.09, 42.49], [-1.95, 7.43, 42.49], [-1.95, 7.43, 40.09], [-3.93, 6.09, 40.09], [-3.93, 6.09, 37.69], [-1.95, 7.43, 37.69], [-1.95, 7.43, 35.29], [-3.93, 6.09, 35.29], [-3.93, 6.1, 32.96], [-1.98, 7.4, 32.85], [-1.85, 7.48, 30.46], [-3.88, 6.12, 29.85], [-7.26, 6.76, 47.24], [-5.28, 8.09, 47.21], [-5.28, 8.09, 44.88], [-7.26, 6.76, 44.87], [-7.26, 6.76, 42.49], [-5.28, 8.09, 42.49], [-5.28, 8.09, 40.09], [-7.26, 6.76, 40.09], [-7.26, 6.76, 37.69], [-5.28, 8.09, 37.69], [-5.28, 8.09, 35.29], [-7.26, 6.76, 35.29], [-7.27, 6.77, 32.88], [-5.25, 8.06, 32.86], [-5.36, 8.23, 30.48], [-7.21, 6.74, 30.56]], "largest_force_eV_per_A": 0.066}, "notes_on_the_results": {"warnings": ["The comparison with measurements had no search of the whole zone, and took every spin–orbit shift from r²SCAN, so it doesn't test how the edges of GeTe are found here."]}, "run_times": ["structure search with the learned potential PET-MAD and D3 (232 atoms): 283 s on 16 vCPUs (AMD EPYC).", "r²SCAN+rVV10 potentials and edges of a bulk crystal in our DFT code, 2 runs (2 atoms): 4 to 11 s each on 16 vCPUs (AMD EPYC).", "HSE06 band edges of a bulk crystal in our DFT code, 2 runs (2 atoms): 9 to 11 s each on 16 vCPUs (AMD EPYC).", "r²SCAN+rVV10 relaxation of a slab in our DFT code, 3 runs (88 to 232 atoms): 87 to 2,237 s each on 16 vCPUs (AMD EPYC).", "r²SCAN+rVV10 single point of a slab in our DFT code (232 atoms): 357 s on 60 vCPUs (Intel Xeon).", "r²SCAN+rVV10 single point of a slab in our DFT code, 2 runs (88 to 144 atoms): 73 to 75 s each on 16 vCPUs (AMD EPYC).", "HSE06 band edges of GeTe, at listed points and over the zone, in our DFT code (2 atoms): 11 s on 16 vCPUs (AMD EPYC).", "HSE06 band edges of GeTe over the zone, without and with spin–orbit coupling, each started from r²SCAN, in our DFT code (2 atoms): 110 s on 16 vCPUs (Intel Xeon).", "HSE06 band edges of CaO, at listed points and over the zone, in our DFT code (2 atoms): 11 s on 16 vCPUs (AMD EPYC)."]}